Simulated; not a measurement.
{"series": "Core-level shifts of the host's atoms around a guest on a site of Ca next to a vacancy of F in fluorite CaF₂", "what_changes": "the guest and the charge, and with them at times the shape or the kind of site", "about": "These values are gathered from the members' own records, and the series may have further members that aren't given here. A pair of members is compared in the methods that have both. The methods disagree on it if two put it in opposite orders, each by more than any stated margin, and it's otherwise too close to tell if one is within that margin. Signs are counted likewise. A percentage is null where the mean size is within the margin. Agreement between methods doesn't show that they're right.", "quantities": [{"quantity": "the F 1s shift of any F that is bonded to H, or else of the defect's own F, or else of the one whose bonds it changes most, or if our count of bonds finds none, of the one within 5.5 Å that has the largest initial-state shift, against its own site in the perfect crystal (or, if it's on none, the mean of the sites), in eV", "methods_and_checks": ["Each is a ΔSCF shift in VASP, with a whole core hole, on r²SCAN's structure in a cell of 120 sites, and is positive for a higher binding energy. A small v is a vacancy. This method missed its lab check: r²SCAN's shifts of hosts' atoms were a mean 56% off those measured for the same bonds at surfaces, at interfaces and in films, mostly too large at charged defects and too small at neutral ones, and its shifts of guests were 89% off. That of Si–H in silicon had the wrong sign, and no metal's line was checked."], "members": [{"member": "La_Ca–v_F(0)", "note": "The F is on or near a site of its own, 2.4 Å from the nearest part of the defect, and has 3 Ca at 2.39 Å and 1 La at 2.42 Å.", "r²SCAN": 0.23, "HSE06": 0.27, "PBEsol": 0.22}, {"member": "Na_Ca–v_F(0)", "note": "The F is on or near a site of its own, 2.3 Å from the nearest part of the defect, and has 1 Na at 2.28 Å and 3 Ca at 2.30 Å. Another F's initial-state shift in r²SCAN is the other way, +0.28 eV against this one's -0.47.", "r²SCAN": -0.4, "HSE06": -0.42, "PBEsol": -0.37}, {"member": "Y_Ca–v_F(0)", "note": "The F is on or near a site of its own, 2.3 Å from the nearest part of the defect, and has 1 Y at 2.32 Å and 3 Ca at 2.40 to 2.41 Å.", "r²SCAN": 0.22, "HSE06": 0.23, "PBEsol": 0.21}], "agreement": {"margin": 0.1, "all methods": {"on_each_member's_sign": {"agree": 3, "disagree": 0}, "on_each_pair's_order": {"agree": 2, "disagree": 0, "too_close_to_tell": 1}}, "HSE06 against r²SCAN": {"on_each_member's_sign": {"agree": 3, "disagree": 0}, "on_each_pair's_order": {"agree": 2, "disagree": 0, "too_close_to_tell": 1}, "mean_difference": 0.01, "mean_absolute_difference_as_percent_of_the_mean_size": 8.2, "mean_absolute_difference_in_changes_between_members_as_percent_of_their_mean_size": 9.5}, "PBEsol against r²SCAN": {"on_each_member's_sign": {"agree": 3, "disagree": 0}, "on_each_pair's_order": {"agree": 2, "disagree": 0, "too_close_to_tell": 1}, "mean_difference": 0.00333, "mean_absolute_difference_as_percent_of_the_mean_size": 5.9, "mean_absolute_difference_in_changes_between_members_as_percent_of_their_mean_size": 6.3}}}]}